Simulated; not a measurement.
{"formula": "Ti3Se5", "space_group": "P-1", "property": "Bader charges", "method": {"name": "r²SCAN, with Bader's analysis of the density", "program": "our DFT code", "known_error": "In our tests on over 100 crystals, our DFT code's and VASP's mean charges of an element differed by 0.01 e in the median, and by about 0.3 e at most, in perchlorates, where our DFT code's match a calculation with all the electrons."}, "notes": ["Sites are numbered by element in the order of the structure's list, and are given only where an element's atoms differ by 0.05 e or more.", "A Bader charge is not an oxidation state: in a salt it's usually smaller, and in an alloy it also counts how the atoms share the space.", "Our own script averages the atoms' charges, and gives any maximum of the density on a bond between two like atoms of a non-metal or metalloid to those atoms.", "Electrons between the atoms, as in an electride, count as an atom's unless the density has a maximum there.", "The remaining notes are on the crystal's structure and ground state.", "Without a U, r²SCAN can turn an insulating sulfide or selenide with moments into a metal, as r²SCAN did GaV₄S₈ in our tests, though most such metals had no gap in HSE06 either."], "caution": "The crystal's structure or ground state is in some doubt; see the notes after the results.", "structure": {"cell": {"a": 6.26, "b": 7.045, "c": 8.654, "alpha": 106.42, "beta": 110.83, "gamma": 90.41}, "sites": [["Ti", "1a", 0, 0, 0], ["Ti", "1e", 0.5, 0.5, 0], ["Ti", "2i", 0.0929, 0.7116, 0.2025], ["Ti", "2i", 0.3187, 0.1078, 0.6038], ["Se", "2i", 0.0194, 0.9416, 0.6966], ["Se", "2i", 0.1864, 0.4451, 0.7012], ["Se", "2i", 0.2191, 0.3519, 0.107], ["Se", "2i", 0.3832, 0.852, 0.0951], ["Se", "2i", 0.4107, 0.7501, 0.4985]], "relaxed_in": "r²SCAN", "starting_structure": "a guess, made by putting other elements into another crystal's structure, and relaxing or resizing it with learned potentials"}, "values": {"mean_charges_e": {"Ti": 1.63, "Se": -0.98}, "charges_of_unlike_sites_e": {"Ti1": 1.55, "Ti2": 1.64, "Ti3": 1.62, "Ti4": 1.66, "Se1": -1.01, "Se2": -0.91, "Se3": -1.03, "Se4": -1.03, "Se5": -0.9}, "mean_basin_volumes_Å3": {"Ti": 10.0, "Se": 28.0}}, "ground_state": {"method": "r²SCAN", "program": "our DFT code", "energy_above_hull_meV_per_atom": 6, "magnetic_order": "ferromagnetic", "kind_of_order_is_decided_in_this_method": false}, "notes_on_the_results": {"notes": ["The remaining notes are on the crystal's structure and ground state.", "The magnetic order is undecided, since the lowest states are too close to rank with confidence. DFT often gives a metal weak moments that the real one lacks, so this one's may not be real."]}, "run_times": {"this_property": ["Our DFT code, r²SCAN single point with Bader charges (16 atoms, 288 k-points, spin-polarised): 2.6 min on 16 vCPUs (AMD EPYC)."]}}